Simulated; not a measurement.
{"formula": "Ba7CaIr2O12", "space_group": "R32", "property": "orbital make-up of the electronic states", "method": {"name": "r²SCAN, with Löwdin's projections of the states", "program": "our DFT code", "known_error": "In our tests on 61 crystals, our DFT code and VASP agreed within 0.05 eV on a centre and 1 point on a share nine times in ten, but another choice of orbitals often changes a share by 10 to 60% of itself, and typically moves a centre by 0.1 eV, or by 0.3 for an early metal's d and 0.7 for a metal's p."}, "notes": ["Our DFT code projects the states on free atoms' orbitals, made orthogonal by Löwdin's method, and our own script averages over energy, so counts and shares are approximate.", "A shell's centre is the mean energy of the middle 80% of its filled states, over all its element's atoms, and its marks are the means around their 10% and 90% points. Its count includes its share of the bonds, so a formally empty shell has one too.", "What a shell has below the lowest energy that is counted, as in the 2s bands of N, O and F, is left out, so its count can be short.", "Energies are from the valence-band top, and states are counted down to −12 eV, or −17 for Ba 5p. A shell may have gaps between its marks, so its centre is a mean and needn't be a level. Weight in a distant band can pull a mark far out, and the centre too.", "The shares of the highest filled and the lowest empty state are means over any states that are degenerate with them. Those within 0.3 eV can differ, since a flatter band nearby can outweigh that state.", "The rest of the states lies in shells that aren't named, such as most elements' outer s, or in no orbital, as between the atoms. Most metals' empty p shells aren't projected on, so their neighbours' counts and shares take in part of that weight.", "The empty d shells of Ba and Ca are projected on for the shares, and not for the counts.", "The d shells of Ba and Ca are wide enough to take in part of the neighbours' states, so their weight in the filled states can be too high.", "These states are calculated without spin–orbit coupling, which would split Ba 5p and Ir 5d, and could mix or swap the make-up of the band edges.", "The remaining notes are on the crystal's structure and ground state.", "The ground state's two gaps alone don't show whether spin–orbit coupling has inverted the bands.", "The magnetic orders were compared without spin–orbit coupling, which is strong on Ir, and can change which is lowest.", "r²SCAN can choose the wrong magnetic order, or give one to a crystal that really has none."], "caution": "The crystal's structure or ground state is in some doubt; see the notes after the results.", "structure": {"cell": {"a": 10.262, "c": 12.195}, "sites": [["Ba", "3a", 0, 0, 0], ["Ba", "9d", 0.3645, 0, 0], ["Ba", "9e", 0.6385, 0, 0.5], ["Ca", "3b", 0, 0, 0.5], ["Ir", "6c", 0, 0, 0.2583], ["O", "18f", 0.0202, 0.1739, 0.1599], ["O", "18f", 0.0192, 0.8495, 0.6406]], "relaxed_in": "r²SCAN", "starting_structure": "a guess, made by putting other elements into another crystal's structure, and relaxing or resizing it with learned potentials"}, "values": {"filled_shells": {"Ba 5p": {"electrons_per_atom": 5.8, "centre_eV": -12.27, "lower_mark_eV": -12.8, "upper_mark_eV": -10.9}, "Ir 5d": {"electrons_per_atom": 6.7, "centre_eV": -3.41, "lower_mark_eV": -5.6, "upper_mark_eV": -0.3}, "O 2p": {"electrons_per_atom": 5.1, "centre_eV": -3.15, "lower_mark_eV": -5.3, "upper_mark_eV": -1.6}}, "shares_within_0.3_eV_of_the_valence_band_top_percent": {"Ir 5d": 52, "O 2p": 40, "Ba 5d": 5, "the rest": 3}, "shares_within_0.3_eV_of_the_conduction_band_bottom_percent": {"Ir 5d": 58, "O 2p": 33, "Ba 5d": 5, "Ca 3d": 1, "the rest": 3}, "shares_of_the_highest_filled_state_percent": {"Ir 5d": 47, "O 2p": 47, "Ba 5d": 3, "the rest": 3}, "shares_of_the_lowest_empty_state_percent": {"Ir 5d": 62, "O 2p": 26, "Ba 5d": 8, "Ca 3d": 1, "the rest": 3}, "other_spins_edge_below_the_valence_band_top_eV": 0.15, "other_spins_edge_above_the_conduction_band_bottom_eV": 1.87, "top_and_bottom_have_opposite_spins": false}, "ground_state": {"method": "r²SCAN", "program": "our DFT code", "energy_above_hull_meV_per_atom": 8, "magnetic_order": "ferromagnetic", "kind_of_order_is_decided_in_this_method": false}, "notes_on_the_results": {"notes": ["The highest energy at which Ba 5p holds most of the states is −11.26 eV, and the next band begins 5.30 eV above that.", "The remaining notes are on the crystal's structure and ground state.", "The magnetic order is undecided, since the lowest states are too close to rank with confidence.", "The gap depends on the order: in r²SCAN and on the same k-points, another state, with opposed spins and no net moment, has a gap that is 0.19 eV wider.", "A distortion to a lower symmetry strains the crystal by up to 0.6% and shifts atoms by up to 0.04 Å, which is averaged out in the structure that is given.", "Without a U, the gap in r²SCAN of a compound with moments on an open d shell can be several times too narrow."]}, "run_times": {"this_property": ["Our DFT code, r²SCAN single point with density of states, 2 runs (22 atoms, 4×4×4 k-mesh, 8×8×8 k-mesh for the density of states, spin-polarised): 3.5 to 4.2 min each on 16 vCPUs (AMD EPYC).", "Of these, the runs added for the analysis of the shells (methods run: r²SCAN) used 67 vCPU-minutes.", "Of these, the runs added for the analysis of the band edges (methods run: r²SCAN) used 56 vCPU-minutes.", "A calculation may also rest on runs that weren't added for it."]}}